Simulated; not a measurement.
{"material": "Pnma Tl₂BeF₄(100) on Fd-3m MgAl₂O₄(111)", "family": "junctions of semiconductors and insulators", "design": {"substrate": "MgAl2O4", "film": "Tl2BeF4", "fit": 1}, "method": "One abrupt interface between two stoichiometric slabs in vacuum, at 0 K, with the film strained to the substrate. Indices are on the axes of each space group's standard setting. Each crystal was relaxed beforehand in r²SCAN+rVV10 in VASP. The learned potential PET-MAD ranked its faces and endings, and with D3 chose the arrangement, and but for magnetic metals and some other magnets set the film's thinning and inner displacements and each slab's far face, which DFT holds as they are. r²SCAN+rVV10 in our DFT code (PAW, 480 eV, dipole correction) relaxed up to 6 Å on each side of the interface, and the same atoms of each slab alone, for up to three pairs of endings. The values are those of the pair with the highest work of separation less the cost of its two cuts, which is the potential's less what the bare slabs gain in DFT. Band edges are those of the unstrained bulk crystals in HSE06, plus any spin–orbit shift from r²SCAN in VASP, lined up by the atoms' potentials in each slab's middle, and followed to the interface along any field there.", "check_against_measurements": {"summary": "The valence offsets were compared with published measurements on 103 pairs, whatever face was measured, and the conduction offsets on 40, many of them derived from measured gaps. They were 0.91 and 0.93 eV off (root mean square). Half of the valence offsets were within 0.38 eV, but 19 missed by over 1 eV, and the worst by 3.9 eV. Sorted afterwards, those with a face that is said to be made neutral by a partly filled plane, or with a warning of a field, did no better than predicting no change, and those with a gap of over 6 eV were about 1.2 eV off. The work and the dipole are unchecked. About a fifth of the library was added after this comparison: most of its magnets, ordered alloys and semimetals, every crystal of over 24 atoms, and those with Pr, Nd or a noble gas.", "properties": {"valence offset": {"bar": "missed, with a mean error in a change of 0.92 eV, against a bar of 0.35 and 1.76 for predicting no change", "least_change_taken_as_resolved": "0.95 eV"}, "conduction offset": {"bar": "missed, with a mean error in a change of 0.70 eV, against a bar of 0.35 and 1.42 for predicting no change", "least_change_taken_as_resolved": "0.95 eV"}}}, "known_limit": "Our DFT code often warns that a k-mesh, which is shifted off Γ, lacks the crystal's symmetry. For 107 bulk crystals with that warning, the HSE06 gaps were within 0.1 eV of VASP's. Its effect on the slabs is untested.", "warnings": ["Only those faces of Tl₂BeF₄ that have small cells were tried, so it may have one of lower energy.", "Nothing tests how far the two crystals would react in time, or whether this interface could be grown. Other faces, endings or oxygen contents can give very different values."], "caution": "Some of these results are doubtful; see the notes after them.", "substrate": {"formula": "MgAl2O4", "space_group": "Fd-3m", "lattice_lengths_A": [8.062, 8.062, 8.062], "face": "(111)", "cells_in_the_ending": 2, "outer_planes_before_relaxing": "Al, Mg₂ at 0.6 Å, O₈ at 1.3 Å, Al₆ at 2.3 Å", "on_the_relaxed_bare_face": "each element's outermost atom lies at a depth of 0.0 Å for Al, 0.3 Å for Mg and 0.6 Å for O", "hse06_gap_eV": 7.27, "r2scan_rvv10_gap_without_spin_orbit_coupling_eV": 6.22, "spin_orbit_coupling_included": false, "bare_ionisation_energy_eV": 5.28, "bare_electron_affinity_eV": -1.99}, "film": {"formula": "Tl2BeF4", "space_group": "Pnma", "lattice_lengths_A": [7.598, 5.732, 10.187], "face": "(100)", "cells_in_the_ending": 1, "outer_planes_before_relaxing": "Tl, F at 0.4 Å, TlF₃ at 1.5 Å, Be₂ at 2.0 Å (the cut goes through a plane of Tl₂F, and leaves it partly filled, with Tl)", "on_the_relaxed_bare_face": "each element's outermost atom lies at a depth of 0.0 Å for Tl, 0.6 Å for F and 1.9 Å for Be", "note": "The lattice lengths are the unstrained crystal's, and the bare levels the strained film's.", "hse06_gap_eV": 5.07, "r2scan_rvv10_gap_without_spin_orbit_coupling_eV": 4.61, "spin_orbit_coupling_included": true, "bare_ionisation_energy_eV": 7.05, "bare_electron_affinity_eV": 1.98}, "fit": "1 cell of Tl₂BeF₄(100) on 2 of MgAl₂O₄(111), with [010] along [1-10], in 56.3 Å² and 182 atoms; the film is strained by −0.5% and −3.1% in the plane and +2.1% along its normal", "values": {"valence_offset_eV": -0.64, "conduction_offset_eV": -2.85, "work_of_separation_J_per_m2": 2.16, "shortest_distance_across_A": 1.85, "interface_dipole_eV": 1.13, "alignment": "staggered (type II), with the lower conduction edge in Tl₂BeF₄ and the higher valence edge in MgAl₂O₄"}, "standard_errors": {}, "definitions": {"valence_offset_eV": "The film's valence edge less the substrate's.", "conduction_offset_eV": "The film's conduction edge less the substrate's.", "work_of_separation_J_per_m2": "The energy to part the interface into two relaxed slabs, with the film still strained.", "shortest_distance_across_A": "The shortest distance between an atom of the substrate and one of the film.", "interface_dipole_eV": "How far joining raises the film's levels against the substrate's, from where a common vacuum level puts them."}, "search": ["the learned potential PET-MAD, with D3's dispersion, relaxed 32 placings, and has a work of separation of 2.13 J/m² for this one", "MgAl₂O₄(111) is made neutral by a partly filled outer plane, and ends, before relaxing and in 2 cells of its face, in Al, Mg₂ at 0.6 Å, O₈ at 1.3 Å, Al₆ at 2.3 Å", "Tl₂BeF₄ ends, before relaxing and in one cell of its face, in Tl, F at 0.4 Å, TlF₃ at 1.5 Å, Be₂ at 2.0 Å (the cut goes through a plane of Tl₂F, and leaves it partly filled, with Tl)"], "other_endings": [], "bonding": "shortest distance across 1.85 Å (F–Al, the film's atom first); contacts within 1.17 times their covalent radii and 0.7 Å of both atoms' shortest: F–Al 3.6 per nm² at 1.85–1.87 Å, F–Mg 3.6 per nm² at 1.93–1.94 Å, Tl–O 7.1 per nm² at 2.30–2.40 Å", "structure": {"cell_A": [[-2.85, 4.937, 0.0], [-8.551, -4.937, 0.0], [0.0, 0.0, 51.84]], "symbols": "Al Mg Mg O O O O O O O O Al Al Al Al Al Al O O O O O O O O Mg Mg Al Al Mg Mg O O O O O O O O Al Al Al Al Al Al O O O O O O O O Mg Mg Al Al Mg Mg O O O O O O O O Al Al Al Al Al Al O O O O O O O O Mg Mg Al Al Mg Mg O O O O O O O O Al Al Al Al Al Al O O O O O O O O Mg Mg Al Tl F Tl F F F Be Be F F F Tl F Tl Tl F Tl F F F Be Be F F F Tl F Tl Tl F Tl F F F Be Be F F F Tl F Tl Tl F Tl F F F Be Be F F F Tl F Tl Tl F Tl F F F Be Be F F F Tl F Tl", "substrate_atoms": 112, "positions_from_the_learned_potential_A": [[-5.71, 3.28, 6.51], [-8.65, 1.59, 6.89], [-2.75, 1.71, 6.96], [-7.18, -2.41, 7.59], [-4.18, -2.41, 7.31], [-8.53, -0.07, 7.59], [-4.41, 2.51, 7.3], [-9.87, -2.41, 7.63], [-2.88, -0.14, 7.29], [-2.87, 4.93, 7.62], [-5.69, 0.01, 7.62], [-4.37, -0.79, 8.59], [-4.16, 4.18, 8.62], [-5.72, 1.55, 8.6], [-9.93, -0.8, 8.49], [-7.17, -0.85, 8.46], [-8.51, -3.26, 8.49], [-2.85, -1.64, 9.38], [-8.52, -1.63, 9.57], [-6.94, 0.78, 9.73], [-7.32, -4.22, 9.71], [-5.65, -1.46, 9.73], [-1.31, 0.7, 9.72], [-4.38, 0.76, 9.67], [-2.9, 3.45, 9.72], [-8.59, 1.62, 10.3], [-2.81, 1.67, 10.34], [-8.54, -4.93, 10.9], [-5.72, -0.01, 10.92], [-5.7, 3.29, 11.41], [-8.55, -1.65, 11.46], [-4.43, -0.73, 12.14], [-1.27, -0.73, 12.14], [-5.7, 1.47, 12.14], [-10.13, -0.73, 12.14], [-6.97, -0.73, 12.14], [-8.55, -3.47, 12.14], [-5.7, -3.29, 12.26], [-2.85, 1.65, 12.26], [-1.43, 0.82, 13.24], [-7.13, -4.11, 13.24], [-2.85, 3.29, 13.24], [-7.13, 0.82, 13.24], [-4.28, 0.82, 13.24], [-5.7, -1.65, 13.24], [-0.0, -0.0, 14.22], [-5.7, -0.0, 14.22], [-4.12, 2.38, 14.34], [-4.43, -2.56, 14.34], [-2.85, 0.18, 14.34], [-6.97, -2.56, 14.34], [-1.58, 2.38, 14.34], [-8.55, 0.18, 14.34], [-2.85, -1.65, 14.99], [-8.55, -1.65, 14.99], [-5.7, -3.29, 15.57], [-2.85, 1.65, 15.57], [-0.0, -0.0, 16.15], [-5.7, -0.0, 16.15], [-1.58, 0.91, 16.79], [-6.97, -4.03, 16.79], [-2.85, 3.11, 16.79], [-7.28, 0.91, 16.79], [-4.12, 0.91, 16.79], [-5.7, -1.82, 16.79], [-2.85, -1.65, 16.92], [-8.55, -1.65, 16.92], [-7.13, -2.47, 17.89], [-4.28, -2.47, 17.89], [-8.55, 0.0, 17.89], [-4.28, 2.47, 17.89], [-1.43, 2.47, 17.89], [-2.85, -0.0, 17.89], [-5.7, -3.29, 18.87], [-2.85, 1.65, 18.87], [-9.82, -0.91, 19.0], [-1.58, -0.91, 19.0], [-8.55, -3.11, 19.0], [-4.12, -0.91, 19.0], [-7.28, -0.91, 19.0], [-5.7, 1.82, 19.0], [-11.4, 0.0, 19.65], [-5.7, -0.0, 19.67], [-5.7, 3.29, 20.22], [-8.56, -1.65, 20.22], [-8.57, 1.63, 20.8], [-2.84, 1.66, 20.82], [-7.27, -2.37, 21.41], [-6.98, 2.55, 21.46], [-8.53, -0.17, 21.43], [-4.45, 2.55, 21.45], [-9.81, -2.37, 21.41], [-2.88, -0.19, 21.44], [-11.39, -0.0, 21.57], [-5.7, 0.02, 21.64], [-4.25, -0.84, 22.53], [-1.4, -0.8, 22.56], [-5.7, 1.68, 22.56], [-9.97, -0.84, 22.59], [-7.19, -0.87, 22.52], [-8.56, -3.28, 22.57], [-2.86, -1.63, 23.54], [-8.54, -1.65, 23.5], [-6.96, 0.76, 23.74], [-10.06, 0.77, 23.56], [-5.69, -1.51, 23.64], [-1.35, 0.76, 23.55], [-4.45, 0.75, 23.79], [-2.88, 3.4, 23.58], [-8.57, 1.62, 24.28], [-2.8, 1.66, 24.28], [-5.75, -0.1, 24.7], [-3.15, -0.94, 45.33], [-5.78, -2.42, 44.71], [-8.03, -3.72, 43.92], [-2.76, 1.15, 43.98], [-3.94, 3.43, 43.98], [-9.95, -1.64, 43.75], [-5.45, -2.26, 43.24], [-2.74, 2.61, 43.41], [-4.1, -1.48, 43.07], [-6.57, -1.46, 42.5], [-8.17, 1.31, 42.52], [-5.49, 1.01, 42.4], [-2.9, 2.52, 41.86], [-2.08, -0.3, 41.49], [-8.97, -0.98, 41.3], [-8.25, -3.86, 40.96], [-5.62, -2.35, 39.93], [-4.29, 0.26, 39.87], [-5.56, 2.44, 39.88], [-6.79, 0.27, 39.75], [-8.36, -3.93, 39.42], [-5.51, 1.01, 39.28], [-1.1, 0.28, 38.94], [-8.42, -2.5, 38.81], [-9.99, 0.27, 38.83], [-2.72, 2.6, 38.68], [-5.41, 1.08, 37.73], [-3.17, -0.95, 37.53], [-7.83, -0.3, 37.29], [-5.6, -2.34, 37.09], [-8.28, -3.86, 36.14], [-2.58, 1.25, 36.01], [-3.86, 3.42, 35.99], [-9.91, -1.53, 35.87], [-5.5, -2.27, 35.54], [-2.65, 2.67, 35.4], [-4.2, -1.54, 35.06], [-6.71, -1.52, 34.95], [-8.28, 1.25, 34.93], [-5.43, 1.08, 34.79], [-2.75, 2.6, 33.85], [-2.13, -0.3, 33.65], [-8.88, -0.95, 33.41], [-8.26, -3.86, 33.21], [-5.57, -2.33, 32.26], [-4.29, 0.27, 32.11], [-5.57, 2.43, 32.13], [-6.8, 0.28, 32.0], [-8.36, -3.93, 31.66], [-5.51, 1.01, 31.53], [-1.08, 0.26, 31.18], [-8.36, -2.5, 31.04], [-9.97, 0.25, 31.12], [-2.74, 2.58, 30.99], [-5.42, 1.06, 30.0], [-3.26, -1.03, 29.57], [-7.87, -0.18, 29.34], [-5.85, -1.57, 28.3], [-8.22, -4.04, 28.46], [-2.22, 1.09, 28.52], [-3.5, 3.28, 28.29], [-9.6, -1.8, 27.7], [-5.85, -1.5, 26.82], [-2.39, 2.39, 27.68], [-4.69, -0.48, 26.17], [-6.93, -0.64, 26.04], [-5.67, -2.88, 26.17], [-5.34, 3.0, 25.92], [-2.76, 1.91, 26.2], [-8.51, -4.87, 25.37]], "relaxed_positions_A": [[-5.71, 3.28, 6.51], [-8.65, 1.59, 6.89], [-2.75, 1.71, 6.96], [-7.18, -2.41, 7.59], [-4.18, -2.41, 7.31], [-8.53, -0.07, 7.59], [-4.41, 2.51, 7.3], [-9.87, -2.41, 7.63], [-2.88, -0.14, 7.29], [-2.87, 4.93, 7.62], [-5.69, 0.01, 7.62], [-4.37, -0.79, 8.59], [-4.16, 4.18, 8.62], [-5.72, 1.55, 8.6], [-9.93, -0.8, 8.49], [-7.17, -0.85, 8.46], [-8.51, -3.26, 8.49], [-2.85, -1.64, 9.38], [-8.52, -1.63, 9.57], [-6.94, 0.78, 9.73], [-7.32, -4.22, 9.71], [-5.65, -1.46, 9.73], [-1.31, 0.7, 9.72], [-4.38, 0.76, 9.67], [-2.9, 3.45, 9.72], [-8.59, 1.62, 10.3], [-2.81, 1.67, 10.34], [-8.54, -4.93, 10.9], [-5.72, -0.01, 10.92], [-5.7, 3.29, 11.41], [-8.55, -1.65, 11.46], [-4.43, -0.73, 12.14], [-1.27, -0.73, 12.14], [-5.7, 1.47, 12.14], [-10.13, -0.73, 12.14], [-6.97, -0.73, 12.14], [-8.55, -3.47, 12.14], [-5.7, -3.29, 12.26], [-2.85, 1.65, 12.26], [-1.43, 0.82, 13.24], [-7.13, -4.11, 13.24], [-2.85, 3.29, 13.24], [-7.13, 0.82, 13.24], [-4.28, 0.82, 13.24], [-5.7, -1.65, 13.24], [0.0, 0.0, 14.22], [-5.7, 0.0, 14.22], [-4.12, 2.38, 14.34], [-4.43, -2.56, 14.34], [-2.85, 0.18, 14.34], [-6.97, -2.56, 14.34], [-1.58, 2.38, 14.34], [-8.55, 0.18, 14.34], [-2.85, -1.65, 14.99], [-8.55, -1.65, 14.99], [-5.7, -3.29, 15.57], [-2.85, 1.65, 15.57], [0.0, 0.0, 16.15], [-5.7, 0.0, 16.15], [-1.58, 0.91, 16.79], [-6.97, -4.03, 16.79], [-2.85, 3.11, 16.79], [-7.28, 0.91, 16.79], [-4.12, 0.91, 16.79], [-5.7, -1.82, 16.79], [-2.85, -1.65, 16.92], [-8.55, -1.65, 16.92], [-7.13, -2.47, 17.89], [-4.28, -2.47, 17.89], [-8.55, 0.0, 17.89], [-4.28, 2.47, 17.89], [-1.43, 2.47, 17.89], [-2.85, 0.0, 17.89], [-5.7, -3.29, 18.87], [-2.85, 1.65, 18.87], [-9.82, -0.91, 19.0], [-1.58, -0.91, 19.0], [-8.55, -3.11, 19.0], [-4.12, -0.91, 19.0], [-7.28, -0.91, 19.0], [-5.7, 1.82, 19.0], [-11.4, 0.0, 19.65], [-5.7, -0.0, 19.67], [-5.7, 3.29, 20.22], [-8.56, -1.65, 20.22], [-8.56, 1.64, 20.8], [-2.84, 1.66, 20.81], [-7.27, -2.37, 21.42], [-6.98, 2.55, 21.47], [-8.53, -0.17, 21.44], [-4.44, 2.55, 21.46], [-9.81, -2.37, 21.42], [-2.88, -0.18, 21.45], [-11.4, -0.0, 21.58], [-5.7, 0.01, 21.65], [-4.25, -0.84, 22.54], [-1.4, -0.8, 22.57], [-5.7, 1.68, 22.57], [-9.97, -0.84, 22.59], [-7.19, -0.87, 22.53], [-8.56, -3.28, 22.58], [-2.86, -1.63, 23.56], [-8.54, -1.65, 23.51], [-6.96, 0.77, 23.75], [-10.06, 0.77, 23.57], [-5.68, -1.51, 23.66], [-1.34, 0.76, 23.57], [-4.45, 0.76, 23.8], [-2.88, 3.4, 23.6], [-8.57, 1.62, 24.31], [-2.8, 1.67, 24.3], [-5.76, -0.1, 24.72], [-3.14, -0.95, 45.28], [-5.78, -2.44, 44.66], [-8.03, -3.74, 43.87], [-2.76, 1.13, 43.94], [-3.94, 3.41, 43.93], [-9.95, -1.66, 43.7], [-5.45, -2.27, 43.19], [-2.74, 2.59, 43.36], [-4.09, -1.5, 43.02], [-6.57, -1.48, 42.45], [-8.17, 1.29, 42.47], [-5.49, 0.99, 42.35], [-2.9, 2.51, 41.81], [-2.08, -0.31, 41.44], [-8.96, -1.0, 41.25], [-8.24, -3.87, 40.91], [-5.62, -2.36, 39.89], [-4.29, 0.24, 39.82], [-5.56, 2.42, 39.83], [-6.78, 0.25, 39.7], [-8.36, -3.94, 39.37], [-5.51, 1.0, 39.23], [-1.09, 0.26, 38.89], [-8.42, -2.52, 38.76], [-9.98, 0.25, 38.78], [-2.72, 2.59, 38.63], [-5.41, 1.06, 37.68], [-3.17, -0.97, 37.48], [-7.83, -0.32, 37.24], [-5.59, -2.35, 37.04], [-8.28, -3.87, 36.09], [-2.57, 1.24, 35.96], [-3.86, 3.4, 35.94], [-9.9, -1.55, 35.82], [-5.49, -2.28, 35.49], [-2.64, 2.66, 35.35], [-4.2, -1.55, 35.02], [-6.71, -1.53, 34.9], [-8.28, 1.23, 34.88], [-5.43, 1.06, 34.75], [-2.74, 2.59, 33.8], [-2.12, -0.32, 33.6], [-8.87, -0.96, 33.36], [-8.25, -3.88, 33.16], [-5.57, -2.34, 32.21], [-4.28, 0.25, 32.06], [-5.57, 2.42, 32.08], [-6.8, 0.27, 31.95], [-8.36, -3.94, 31.61], [-5.51, 1.0, 31.47], [-1.08, 0.25, 31.14], [-8.34, -2.5, 31.01], [-9.96, 0.23, 31.09], [-2.74, 2.56, 30.92], [-5.42, 1.05, 29.95], [-3.22, -1.03, 29.56], [-7.88, -0.21, 29.34], [-5.85, -1.56, 28.33], [-8.19, -4.04, 28.42], [-2.22, 1.07, 28.52], [-3.5, 3.26, 28.32], [-9.6, -1.81, 27.76], [-5.85, -1.49, 26.85], [-2.39, 2.38, 27.69], [-4.7, -0.48, 26.19], [-6.93, -0.65, 26.06], [-5.66, -2.87, 26.2], [-5.37, 3.03, 25.92], [-2.76, 1.92, 26.22], [-8.5, -4.86, 25.35]], "largest_force_eV_per_A": 0.035}, "notes_on_the_results": {"warnings": ["The slab of MgAl₂O₄ carries a field, by which its levels are put 0.17 eV lower at the interface than in its middle. The values are less sure for that.", "Alone, the slab of MgAl₂O₄ has states deep in its gap, as a face that isn't fully reconstructed does. Its bare levels, the dipole and the work may therefore be far from a real surface's, and so may the line-up where the crystals hardly bond.", "Tl₂BeF₄'s bare levels, and so the dipole, are those of its partly filled plane, and may be far from a real surface's. So may the line-up, where the crystals hardly bond.", "The joined cell has rearranged, moving an atom of Tl in Tl₂BeF₄ by 2.7 Å, and another search could end elsewhere."]}, "run_times": ["structure search with the learned potential PET-MAD and D3 (182 atoms): 389 s on 16 vCPUs (Intel Xeon).", "r²SCAN+rVV10 potentials and edges of a bulk crystal in our DFT code, 2 runs (14 to 28 atoms): 4 to 10 s each on 16 vCPUs (AMD EPYC).", "HSE06 band edges of a bulk crystal in our DFT code (14 atoms): 11 s on 16 vCPUs (Intel Xeon).", "HSE06 band edges of a bulk crystal in our DFT code (28 atoms): 10 s on 60 vCPUs (AMD EPYC).", "r²SCAN+rVV10 relaxation of a slab in our DFT code, 3 runs (70 to 182 atoms): 62 to 630 s each on 16 vCPUs (AMD EPYC, Intel Xeon).", "r²SCAN+rVV10 single point of a slab in our DFT code, 3 runs (70 to 182 atoms): 40 to 194 s each on 16 vCPUs (Intel Xeon)."]}